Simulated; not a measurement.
{"series": "O replaced by 2 X (1.7 per nm², or 1/3 for each (1×1) cell of the unreconstructed face), on bare anatase TiO₂(101)", "what_changes": "the halogen X", "about": "These values are gathered from the members' own records, and the series may have further members that aren't given here. A pair of members is compared in the methods that have both. The methods disagree on it if two put it in opposite orders, each by more than any stated margin, and it's otherwise too close to tell if one is within that margin. Signs are counted likewise. A percentage is null where the mean size is within the margin. Agreement between methods doesn't show that they're right.", "quantities": [{"quantity": "the mean energy of O(surface) + 2 HX(g) → 2 X(surface) + H₂O(g), in eV", "methods_and_checks": ["r²SCAN+rVV10, on the lowest structures that a search on learned potentials and DFT's relaxations found. A mean or a change counts from the starting surface. RPBE, rev-vdW-DF2 and HSE06 are single points on the r²SCAN+rVV10 structures and lattice, and of those only rev-vdW-DF2 has dispersion. The cell keeps the untreated lattice, so a modified layer can be strained. Energies have no zero-point, thermal or spin–orbit terms, and none is a barrier. These values haven't been checked against measurements."], "members": [{"member": "F", "note": "The added atoms lie on the surface, and break none of its back bonds.", "r²SCAN+rVV10": -1.56, "RPBE": -1.06, "rev-vdW-DF2": -1.32, "HSE06": -1.34}, {"member": "Cl", "note": "The added atoms lie on the surface, and break none of its back bonds.", "r²SCAN+rVV10": -1.03, "RPBE": -0.36, "rev-vdW-DF2": -0.86, "HSE06": -0.71}, {"member": "Br", "note": "The added atoms lie on the surface, and break none of its back bonds.", "r²SCAN+rVV10": -1.1, "RPBE": -0.33, "rev-vdW-DF2": -0.92, "HSE06": -0.71}], "agreement": {"margin": 0.03, "all methods": {"on_each_member's_sign": {"agree": 3, "disagree": 0}, "on_each_pair's_order": {"agree": 2, "disagree": 0, "too_close_to_tell": 1}}, "RPBE against r²SCAN+rVV10": {"on_each_member's_sign": {"agree": 3, "disagree": 0}, "on_each_pair's_order": {"agree": 2, "disagree": 0, "too_close_to_tell": 1}, "mean_difference": 0.647, "mean_absolute_difference_as_percent_of_the_mean_size": 52.6, "mean_absolute_difference_in_changes_between_members_as_percent_of_their_mean_size": 50.9}, "rev-vdW-DF2 against r²SCAN+rVV10": {"on_each_member's_sign": {"agree": 3, "disagree": 0}, "on_each_pair's_order": {"agree": 3, "disagree": 0}, "mean_difference": 0.197, "mean_absolute_difference_as_percent_of_the_mean_size": 16.0, "mean_absolute_difference_in_changes_between_members_as_percent_of_their_mean_size": 13.2}, "HSE06 against r²SCAN+rVV10": {"on_each_member's_sign": {"agree": 3, "disagree": 0}, "on_each_pair's_order": {"agree": 2, "disagree": 0, "too_close_to_tell": 1}, "mean_difference": 0.31, "mean_absolute_difference_as_percent_of_the_mean_size": 25.2, "mean_absolute_difference_in_changes_between_members_as_percent_of_their_mean_size": 32.1}}}, {"quantity": "the rise of the vacuum level over the slab's inside, in eV", "methods_and_checks": ["r²SCAN+rVV10, on the lowest structures that a search on learned potentials and DFT's relaxations found. A mean or a change counts from the starting surface. RPBE, rev-vdW-DF2 and HSE06 are single points on the r²SCAN+rVV10 structures and lattice, and of those only rev-vdW-DF2 has dispersion. The cell keeps the untreated lattice, so a modified layer can be strained. Energies have no zero-point, thermal or spin–orbit terms, and none is a barrier. These values haven't been checked against measurements."], "members": [{"member": "F", "r²SCAN+rVV10": 0.73, "RPBE": 0.71, "rev-vdW-DF2": 0.69, "HSE06": 0.79}, {"member": "Cl", "r²SCAN+rVV10": 0.83, "RPBE": 0.83, "rev-vdW-DF2": 0.73, "HSE06": 0.88}, {"member": "Br", "r²SCAN+rVV10": 0.75, "RPBE": 0.71, "rev-vdW-DF2": 0.61, "HSE06": 0.81}], "agreement": {"margin": 0.03, "all methods": {"on_each_member's_sign": {"agree": 3, "disagree": 0}, "on_each_pair's_order": {"agree": 2, "disagree": 0, "too_close_to_tell": 1}}, "RPBE against r²SCAN+rVV10": {"on_each_member's_sign": {"agree": 3, "disagree": 0}, "on_each_pair's_order": {"agree": 2, "disagree": 0, "too_close_to_tell": 1}, "mean_difference": -0.02, "mean_absolute_difference_as_percent_of_the_mean_size": 2.6, "mean_absolute_difference_in_changes_between_members_as_percent_of_their_mean_size": 40.0}, "rev-vdW-DF2 against r²SCAN+rVV10": {"on_each_member's_sign": {"agree": 3, "disagree": 0}, "on_each_pair's_order": {"agree": 2, "disagree": 0, "too_close_to_tell": 1}, "mean_difference": -0.0933, "mean_absolute_difference_as_percent_of_the_mean_size": 12.1, "mean_absolute_difference_in_changes_between_members_as_percent_of_their_mean_size": 100.0}, "HSE06 against r²SCAN+rVV10": {"on_each_member's_sign": {"agree": 3, "disagree": 0}, "on_each_pair's_order": {"agree": 2, "disagree": 0, "too_close_to_tell": 1}, "mean_difference": 0.0567, "mean_absolute_difference_as_percent_of_the_mean_size": 7.4, "mean_absolute_difference_in_changes_between_members_as_percent_of_their_mean_size": 10.0}}}, {"quantity": "the energy to take off TiX₄(g), in eV", "methods_and_checks": ["r²SCAN+rVV10. Each value is one local removal from the lowest structure that a search found, with ligands from within 5 Å. What stays behind was only relaxed, so a value is an upper bound, and can jump by several eV between members with the atom that was within reach and how well its hole heals. All the methods share those structures, so their agreement doesn't make such a jump a trend in etching. None has been checked against a measurement. RPBE, rev-vdW-DF2 and HSE06 are single points on the r²SCAN+rVV10 structures and lattice, and of those only rev-vdW-DF2 has dispersion. The cell keeps the untreated lattice, so a modified layer can be strained. Energies have no zero-point, thermal or spin–orbit terms, and none is a barrier."], "members": [{"member": "F", "note": "Bonds cut: 5 Ti–O and 5 Ti–F. It had 1 of its 4 ligands, and took 3 from other atoms.", "r²SCAN+rVV10": 5.8, "RPBE": 2.66, "rev-vdW-DF2": 4.75, "HSE06": 4.82}, {"member": "Br", "note": "Bonds cut: 5 Ti–O and 5 Ti–Br. It had 1 of its 4 ligands, and took 3 from other atoms. With the rest in its lowest known form it would be 5.67 eV in r²SCAN+rVV10.", "r²SCAN+rVV10": 6.93, "RPBE": 3.31, "rev-vdW-DF2": 5.97, "HSE06": 5.53}], "agreement": {"margin": 0.03, "all methods": {"on_each_member's_sign": {"agree": 2, "disagree": 0}, "on_each_pair's_order": {"agree": 1, "disagree": 0}}, "RPBE against r²SCAN+rVV10": {"on_each_member's_sign": {"agree": 2, "disagree": 0}, "on_each_pair's_order": {"agree": 1, "disagree": 0}, "mean_difference": -3.38, "mean_absolute_difference_as_percent_of_the_mean_size": 53.1, "mean_absolute_difference_in_changes_between_members_as_percent_of_their_mean_size": 42.5}, "rev-vdW-DF2 against r²SCAN+rVV10": {"on_each_member's_sign": {"agree": 2, "disagree": 0}, "on_each_pair's_order": {"agree": 1, "disagree": 0}, "mean_difference": -1.0, "mean_absolute_difference_as_percent_of_the_mean_size": 15.8, "mean_absolute_difference_in_changes_between_members_as_percent_of_their_mean_size": 8.0}, "HSE06 against r²SCAN+rVV10": {"on_each_member's_sign": {"agree": 2, "disagree": 0}, "on_each_pair's_order": {"agree": 1, "disagree": 0}, "mean_difference": -1.19, "mean_absolute_difference_as_percent_of_the_mean_size": 18.7, "mean_absolute_difference_in_changes_between_members_as_percent_of_their_mean_size": 37.2}}}]}